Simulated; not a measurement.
{"formula": "Fr3Hg2Cl7", "space_group": "I4/mmm", "property": "band gap", "method": {"name": "HSE06, without phonons or spin–orbit coupling, but for the values that name the coupling", "program": "dft", "known_error": "In our tests on 150 semiconductors to which it gave 1 to 4 eV, HSE06 missed the measured gap by 0.3 eV on average, and was up to about 1 eV too narrow in ionic ones."}, "notes": ["The change that spin–orbit coupling makes to the gap is from HSE06 made self-consistent with it.", "In our tests on 16 gaps under 4 eV, HSE06 with the coupling was 0.2 eV narrower than measured on average, and it can be 1 eV narrower in an ionic crystal.", "Coordinates of k are in the reciprocal axes of the conventional cell.", "The remaining notes are on the crystal's structure and ground state.", "Nearly all the compounds of Fr from which the hull is built are copies of like elements' compounds, so a missing competing phase is likelier than usual."], "structure": {"cell": {"a": 5.339, "c": 27.52}, "sites": [["Fr", "2a", 0, 0, 0], ["Fr", "4e", 0, 0, 0.1806], ["Hg", "4e", 0, 0, 0.4029], ["Cl", "2b", 0, 0, 0.5], ["Cl", "4e", 0, 0, 0.3084], ["Cl", "8g", 0, 0.5, 0.0932]], "relaxed_in": "r²SCAN+rVV10", "starting_structure": "a guess, made by putting other elements into another crystal's structure, with its cell estimated from like compounds, by learned potentials and a fit to DFT's volumes"}, "values": {"band_gap_eV": 1.55, "gap_type": "indirect", "valence_top_at": "zone-boundary point k = (0.5, 0.5, 0.5)", "conduction_bottom_at": "Γ", "least_direct_gap_eV": 2.8, "least_direct_gap_at": "Γ", "band_gap_with_spin_orbit_eV": 1.49, "least_direct_gap_with_spin_orbit_eV": 2.64}, "ground_state": {"method": "r²SCAN+rVV10", "program": "dft", "energy_above_hull_meV_per_atom": 1, "band_gap_eV": 0.89, "band_gap_with_spin_orbit_eV": 0.83, "magnetic_order": "none"}, "run_times": {"this_property": ["HSE06 single point with band energies (12 atoms, 49 k-points, bands at 4 k-points): 36 s on 32 vCPUs (Intel Xeon).", "HSE06 single point with band energies (12 atoms, 9 k-points, bands at 1 k-point): 12 s on 16 vCPUs (Intel Xeon).", "HSE06+SOC single point with band energies (12 atoms, 9 k-points, bands at 1 k-point): 10 min on 32 vCPUs (Intel Xeon).", "Together these used 5.8 vCPU-hours."]}}